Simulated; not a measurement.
{"series": "Vacancies, alone or with a guest, diffusing along the coincidence interface of tetragonal MoSi2(110) with O-terminated α-quartz SiO2(0001)", "what_changes": "the moving element", "about": "These values are gathered from the members' own records, and the series may have further members that aren't given here. A pair of members is compared in the methods that have both. The methods disagree on it if two put it in opposite orders, each by more than any stated margin, and it's otherwise too close to tell if one is within that margin. Signs are counted likewise. A percentage is null where the mean size is within the margin. Agreement between methods doesn't show that they're right.", "quantities": [{"quantity": "migration barrier in the easiest direction, in eV", "methods_and_checks": ["r²SCAN forms and saddles in the DFT code, from a learned potential's search, with the other methods as single points on those structures, scaled to their own lattices. They're at 0 K, with one defect in a small periodic cell. Each migration barrier counts from the lowest state in its own cell, so an interface that binds the mover can have a higher one than the crystal and still carry more. A migration barrier leaves out the cost of forming the defect. Antisites weren't sought beside a guest, while one of the host's own defects stands for any small group that was found with that atom less or more. Guests weren't tried inside the liner or cap. This sort missed its lab check, of activation energies along wires' interfaces. Differences between liners or caps were off by 0.39 eV, or 128% of their measured size. Real liners and caps are often amorphous, and ours are crystals. The clean interface already has Mo on a site of the crystal's Si (1.3 Å from the plane). Sites here are named by their atoms in the clean cell. So a guest or vacancy in such an atom's place is really on the other sublattice, and its binding includes that antisite's removal, while the other element in its place restores the crystal's order."], "members": [{"member": "B in place of Si, with one Si vacancy", "r²SCAN": 2.97, "PBEsol": 2.94, "RPBE": 3.02}, {"member": "C in place of Si, with one Si vacancy", "r²SCAN": 2.89, "PBEsol": 2.81, "RPBE": 2.48}, {"member": "Al in place of Si, with one Si vacancy", "note": "For Al in place of Si, with one Si vacancy, at the interface: the final single point at its highest point along [-111] is magnetic, which lowers it by 0.05 eV in r²SCAN, and it wasn't relaxed in that state.", "r²SCAN": 3.61, "PBEsol": 3.52, "RPBE": 3.3}, {"member": "the Si vacancy", "r²SCAN": 1.1, "PBEsol": 1.27, "RPBE": 1.06}, {"member": "P in place of Si, with one Si vacancy", "r²SCAN": 2.69, "PBEsol": 2.76, "RPBE": 2.61}, {"member": "S in place of Si, with one Si vacancy", "note": "For S in place of Si, with one Si vacancy, at the interface: the host can rebuild around it into a structure that is 0.07 eV lower in r²SCAN, at the relaxations' settings. That was set aside, so its forms here are only metastable, and a route through rebuilt ones might have a lower top.", "r²SCAN": 3.24, "PBEsol": 3.21, "RPBE": 3.19}, {"member": "Cl in place of Si, with one Si vacancy", "r²SCAN": 5.57, "PBEsol": 4.93, "RPBE": 5.1}, {"member": "Cu in place of Si, with one Si vacancy", "r²SCAN": 2.62, "PBEsol": 2.75, "RPBE": 2.43}, {"member": "As in place of Si, with one Si vacancy", "r²SCAN": 2.9, "PBEsol": 2.75, "RPBE": 2.77}, {"member": "Sb in place of Si, with one Si vacancy", "r²SCAN": 3.56, "PBEsol": 3.51, "RPBE": 3.36}], "agreement": {"margin": 0.05, "all methods": {"on_each_member's_sign": {"agree": 10, "disagree": 0}, "on_each_pair's_order": {"agree": 38, "disagree": 2, "too_close_to_tell": 5}}, "PBEsol against r²SCAN": {"on_each_member's_sign": {"agree": 10, "disagree": 0}, "on_each_pair's_order": {"agree": 39, "disagree": 0, "too_close_to_tell": 6}, "mean_difference": -0.07, "mean_absolute_difference_as_percent_of_the_mean_size": 4.6, "mean_absolute_difference_in_changes_between_members_as_percent_of_their_mean_size": 19.4}, "RPBE against r²SCAN": {"on_each_member's_sign": {"agree": 10, "disagree": 0}, "on_each_pair's_order": {"agree": 41, "disagree": 1, "too_close_to_tell": 3}, "mean_difference": -0.183, "mean_absolute_difference_as_percent_of_the_mean_size": 6.2, "mean_absolute_difference_in_changes_between_members_as_percent_of_their_mean_size": 17.1}}}, {"quantity": "segregation energy of the lowest state, in eV (negative where it's bound)", "methods_and_checks": ["r²SCAN forms and saddles in the DFT code, from a learned potential's search, with the other methods as single points on those structures, scaled to their own lattices. They're at 0 K, with one defect in a small periodic cell. Each migration barrier counts from the lowest state in its own cell, so an interface that binds the mover can have a higher one than the crystal and still carry more. A migration barrier leaves out the cost of forming the defect. Antisites weren't sought beside a guest, while one of the host's own defects stands for any small group that was found with that atom less or more. Guests weren't tried inside the liner or cap. This sort missed its lab check, of activation energies along wires' interfaces. Differences between liners or caps were off by 0.39 eV, or 128% of their measured size. Real liners and caps are often amorphous, and ours are crystals. The perfect crystal's energy, from which a segregation energy counts, is corrected to a cell of 432 sites, by a method's own change there, or else by that of r²SCAN (or RPBE, for RPBE+D4). In MoSi2 and WSi2 a defect's energy can converge slowly with the cell's size. So a weak binding's sign may differ at a lower coverage. The clean interface already has Mo on a site of the crystal's Si (1.3 Å from the plane). Sites here are named by their atoms in the clean cell. So a guest or vacancy in such an atom's place is really on the other sublattice, and its binding includes that antisite's removal, while the other element in its place restores the crystal's order."], "members": [{"member": "B in place of Si, with one Si vacancy", "r²SCAN": -2.29, "PBEsol": -2.22, "RPBE": -2.49}, {"member": "C in place of Si, with one Si vacancy", "r²SCAN": -1.94, "PBEsol": -1.86, "RPBE": -1.76}, {"member": "Al in place of Si, with one Si vacancy", "note": "For Al in place of Si, with one Si vacancy, at the interface: the final single point at its highest point along [-111] is magnetic, which lowers it by 0.05 eV in r²SCAN, and it wasn't relaxed in that state.", "r²SCAN": -2.04, "PBEsol": -2.02, "RPBE": -1.85}, {"member": "the Si vacancy", "r²SCAN": -1.04, "PBEsol": -1.21, "RPBE": -1.1}, {"member": "P in place of Si, with one Si vacancy", "r²SCAN": -1.17, "PBEsol": -1.1, "RPBE": -1.09}, {"member": "S in place of Si, with one Si vacancy", "note": "For S in place of Si, with one Si vacancy, at the interface: the host can rebuild around it into a structure that is 0.07 eV lower in r²SCAN, at the relaxations' settings. That was set aside, so its forms here are only metastable, and a route through rebuilt ones might have a lower top.", "r²SCAN": -1.92, "PBEsol": -1.82, "RPBE": -1.91}, {"member": "Cl in place of Si, with one Si vacancy", "r²SCAN": -4.12, "PBEsol": -3.79, "RPBE": -3.91}, {"member": "Cu in place of Si, with one Si vacancy", "r²SCAN": -2.12, "PBEsol": -2.05, "RPBE": -1.94}, {"member": "As in place of Si, with one Si vacancy", "r²SCAN": -1.39, "PBEsol": -1.32, "RPBE": -1.44}, {"member": "Sb in place of Si, with one Si vacancy", "r²SCAN": -2.15, "PBEsol": -2.02, "RPBE": -2.12}], "agreement": {"margin": 0.05, "all methods": {"on_each_member's_sign": {"agree": 10, "disagree": 0}, "on_each_pair's_order": {"agree": 38, "disagree": 2, "too_close_to_tell": 5}}, "PBEsol against r²SCAN": {"on_each_member's_sign": {"agree": 10, "disagree": 0}, "on_each_pair's_order": {"agree": 40, "disagree": 1, "too_close_to_tell": 4}, "mean_difference": 0.077, "mean_absolute_difference_as_percent_of_the_mean_size": 5.5, "mean_absolute_difference_in_changes_between_members_as_percent_of_their_mean_size": 13.6}, "RPBE against r²SCAN": {"on_each_member's_sign": {"agree": 10, "disagree": 0}, "on_each_pair's_order": {"agree": 40, "disagree": 1, "too_close_to_tell": 4}, "mean_difference": 0.057, "mean_absolute_difference_as_percent_of_the_mean_size": 5.9, "mean_absolute_difference_in_changes_between_members_as_percent_of_their_mean_size": 17.8}}}, {"quantity": "migration barrier in the easiest direction less the perfect crystal's, in eV", "methods_and_checks": ["r²SCAN forms and saddles in the DFT code, from a learned potential's search, with the other methods as single points on those structures, scaled to their own lattices. They're at 0 K, with one defect in a small periodic cell. Each migration barrier counts from the lowest state in its own cell, so an interface that binds the mover can have a higher one than the crystal and still carry more. A migration barrier leaves out the cost of forming the defect. Antisites weren't sought beside a guest, while one of the host's own defects stands for any small group that was found with that atom less or more. Guests weren't tried inside the liner or cap. This sort missed its lab check, of activation energies along wires' interfaces. Differences between liners or caps were off by 0.39 eV, or 128% of their measured size. Real liners and caps are often amorphous, and ours are crystals. The clean interface already has Mo on a site of the crystal's Si (1.3 Å from the plane). Sites here are named by their atoms in the clean cell. So a guest or vacancy in such an atom's place is really on the other sublattice, and its binding includes that antisite's removal, while the other element in its place restores the crystal's order."], "members": [{"member": "B in place of Si, with one Si vacancy", "r²SCAN": 2.36, "PBEsol": 2.32, "RPBE": 2.47}, {"member": "C in place of Si, with one Si vacancy", "r²SCAN": 1.63, "PBEsol": 1.26, "RPBE": 1.12}, {"member": "Al in place of Si, with one Si vacancy", "note": "For Al in place of Si, with one Si vacancy, at the interface: the final single point at its highest point along [-111] is magnetic, which lowers it by 0.05 eV in r²SCAN, and it wasn't relaxed in that state.", "r²SCAN": 3.01, "PBEsol": 2.91, "RPBE": 2.74}, {"member": "the Si vacancy", "r²SCAN": 0.53, "PBEsol": 0.68, "RPBE": 0.53}, {"member": "P in place of Si, with one Si vacancy", "r²SCAN": 1.83, "PBEsol": 1.93, "RPBE": 1.84}, {"member": "S in place of Si, with one Si vacancy", "note": "For S in place of Si, with one Si vacancy, at the interface: the host can rebuild around it into a structure that is 0.07 eV lower in r²SCAN, at the relaxations' settings. That was set aside, so its forms here are only metastable, and a route through rebuilt ones might have a lower top.", "r²SCAN": 2.09, "PBEsol": 2.09, "RPBE": 2.15}, {"member": "Cl in place of Si, with one Si vacancy", "r²SCAN": 4.05, "PBEsol": 3.52, "RPBE": 3.73}, {"member": "Cu in place of Si, with one Si vacancy", "r²SCAN": 2.03, "PBEsol": 2.24, "RPBE": 1.94}, {"member": "As in place of Si, with one Si vacancy", "r²SCAN": 1.99, "PBEsol": 1.84, "RPBE": 1.94}, {"member": "Sb in place of Si, with one Si vacancy", "r²SCAN": 2.6, "PBEsol": 2.53, "RPBE": 2.47}], "agreement": {"margin": 0.05, "all methods": {"on_each_member's_sign": {"agree": 10, "disagree": 0}, "on_each_pair's_order": {"agree": 41, "disagree": 2, "too_close_to_tell": 2}}, "PBEsol against r²SCAN": {"on_each_member's_sign": {"agree": 10, "disagree": 0}, "on_each_pair's_order": {"agree": 42, "disagree": 2, "too_close_to_tell": 1}, "mean_difference": -0.08, "mean_absolute_difference_as_percent_of_the_mean_size": 7.8, "mean_absolute_difference_in_changes_between_members_as_percent_of_their_mean_size": 25.6}, "RPBE against r²SCAN": {"on_each_member's_sign": {"agree": 10, "disagree": 0}, "on_each_pair's_order": {"agree": 43, "disagree": 0, "too_close_to_tell": 2}, "mean_difference": -0.119, "mean_absolute_difference_as_percent_of_the_mean_size": 7.0, "mean_absolute_difference_in_changes_between_members_as_percent_of_their_mean_size": 21.7}}}, {"quantity": "activation energy of that mover's dilute flux in the easiest direction less the perfect crystal's, in eV (with the segregation energy counted)"}]}